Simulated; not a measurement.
{"formula": "GdScBr6", "space_group": "C2", "property": "effective masses", "method": {"name": "r²SCAN+rVV10 without spin–orbit coupling or phonons, as the bare bands' conductivity masses, averaged over each edge's carriers at 300 K", "program": "The DFT code and BoltzTraP2 26.3.1"}, "notes": ["The layers lie in the ab plane.", "A carrier's mass is the harmonic mean over directions.", "The distance to the next band is the least at one k-point, among the states within 0.1 eV of the edge.", "A density-of-states mass is that of one band with both spins which would hold as many carriers.", "Spin–orbit coupling on its heavy atoms can change the masses markedly.", "The moments are held in their order, which a real crystal may have lost at 300 K. Another order, even of nearly the same energy, can halve or double a heavy mass.", "Values are capped at 50 mₑ. A heavier mass is only rough, and the interpolation's noise can make it far too light.", "Coordinates of k are in the reciprocal axes of the conventional cell.", "The remaining notes are on the crystal's structure and ground state.", "The gap of a halide in r²SCAN+rVV10 is typically 25 to 35% too narrow, by our tests.", "r²SCAN+rVV10 can choose the wrong magnetic order, or give one to a crystal that really has none."], "caution": "Some of these results are doubtful; see the notes after them.", "values": {"electron_mass_mₑ": "over 50", "electron_masses_by_direction_mₑ": {"along b": 42, "at 3° from the normal to the bc plane": 50, "at 3° from c": "over 50"}, "electron_mass_within_layers_mₑ": 47, "electron_density_of_states_mass_mₑ": 20, "effective_density_of_conduction_states_at_300_K_per_cm3": 2.3e+21, "conduction_bottom_at": "zone-boundary point k = (0, 1, 0)", "distance_to_the_next_conduction_band_of_its_spin_eV": 0.0, "distance_to_the_conduction_bottom_of_the_other_spin_eV": 0.05, "hole_mass_mₑ": 1.6, "hole_masses_by_direction_mₑ": {"at 3° from the normal to the ab plane": 0.7, "at 3° from a": 3.2, "along b": 5.9}, "hole_mass_within_layers_mₑ": 4.1, "hole_density_of_states_mass_mₑ": 1.8, "effective_density_of_valence_states_at_300_K_per_cm3": 5.9e+19, "valence_top_at": "Γ", "distance_to_the_next_valence_band_of_its_spin_eV": 0.09, "distance_to_the_valence_top_of_the_other_spin_eV": 0.09}, "structure": {"cell": {"a": 6.92, "b": 11.975, "c": 6.713, "beta": 110.04}, "sites": [["Gd", "2a", 0, 0, 0], ["Sc", "2a", 0, 0.6674, 0], ["Br", "4c", 0.2306, 0.8246, 0.2501], ["Br", "4c", 0.232, 0.6649, 0.7576], ["Br", "4c", 0.2418, 0.5128, 0.2461]], "relaxed_in": "r²SCAN+rVV10", "starting_structure": "a guess, made by putting other elements into another crystal's structure, and relaxing or resizing it with learned potentials"}, "ground_state": {"method": "r²SCAN+rVV10", "program": "dft", "energy_above_hull_meV_per_atom": 19, "magnetic_order": "ferromagnetic", "kind_of_order_is_decided_in_this_method": false}, "notes_on_the_results": {"notes": ["Electrons, whose edge lies at the zone-boundary point k = (0, 1, 0): 42.4 mₑ along b, 49.9 at 3° from the normal to the bc plane and 85 at 3° from c, with a harmonic mean of 54. Within the layers the mass runs from 42.4 mₑ along b to 53 along a, with a harmonic mean of 47.3, or 45.9 with the heavier counted as 50. Their density-of-states mass, that of one band with both spins which would hold as many carriers as all their valleys do, is 20.4 mₑ. At the edge's own wavevector, the next band of its spin lies 0.04 eV higher. Among the states within 0.1 eV of the edge, that vertical distance falls to zero. The other spin's edge lies about 0.05 eV higher.", "The remaining notes are on the crystal's structure and ground state.", "The magnetic order is undecided, since the lowest states are too close to rank with confidence.", "The gap depends on the order: in r²SCAN+rVV10 and on the same k-points, another state, with opposed spins and no net moment, has a gap that is 0.07 eV wider."], "on_the_method": {"known_error": "We have no test on magnets or on bands as narrow as its electrons', whose masses depend strongly on the functional, and whose real carriers often hop as small polarons."}}, "run_times": {"this_property": ["r²SCAN+rVV10 single point with band energies, 5 runs (8 atoms, 192 k-points, spin-polarised): from 21 s (bands at 68 k-points) to 75 s (bands at 294 k-points) on 16 vCPUs, summing to 4.5 min.", "BoltzTraP2, band interpolation and Boltzmann transport (8 atoms, 23 bands, 585 irreducible k-points): 13 s on 4 vCPUs (AMD EPYC).", "Together these used 73 vCPU-minutes."]}}